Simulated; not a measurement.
{"material": "Pm-3m AuZn(100) on Pnna GeAsSe(001)", "family": "metals on semiconductors and insulators", "design": {"substrate": "GeAsSe", "film": "AuZn", "fit": 1}, "method": "One abrupt interface between two stoichiometric slabs in vacuum, at 0 K, with the film strained to the substrate. Indices are on the axes of each space group's standard setting. Each crystal was relaxed beforehand in r²SCAN+rVV10 in VASP. The learned potential PET-MAD ranked its faces and endings, and with D3 chose the arrangement, and but for magnetic metals and some other magnets set the film's thinning and inner displacements and each slab's far face, which DFT holds as they are. r²SCAN+rVV10 in our DFT code (PAW, 480 eV, dipole correction) relaxed up to 6 Å on each side of the interface, and the same atoms of each slab alone, for up to three pairs of endings. The values are those of the pair with the highest work of separation less the cost of its two cuts, which is the potential's less what the bare slabs gain in DFT. Band edges are those of the unstrained bulk crystals in HSE06, plus any spin–orbit shift from r²SCAN in VASP, lined up by the atoms' potentials in each slab's middle, and followed to the interface along any field there.", "check_against_measurements": {"summary": "The barriers were compared with published measurements on 249 pairs, whatever face was measured and with a pair's two barriers related by its measured gap, and were 0.45 eV off for electrons and 0.53 for holes (root mean square), with the largest misses on wide gaps. Their differences between two substrates under one metal beat predicting none, though for electrons only narrowly without the gaps of over 5 eV, but those between two metals on one substrate didn't: they were 0.44 eV off against 0.38, though 70% of those measured at 0.2 eV or more had the right sign. The works were compared with those of 62 pairs, mostly from liquid drops on ceramics or glass and then raised by 28% (the median by which the solid metals' calculated surface energies exceed their liquids' measured surface tensions), and were 0.76 J/m² too high on average, most of all on nitrides, SiC and diamond, and their differences were worse than predicting none (1.04 against 0.54 J/m²). The dipole is unchecked. Where two metals' barriers were calculated to differ by 0.65 eV or more, the measured difference was typically a third of that, so a ranking of metals is the calculation's, and may not hold in real contacts. The 25 electron barriers that were calculated at 0.6 eV or less, with 1.5 eV or more for holes, were 0.5 eV too low on average. About a fifth of the library was added after this comparison: most of its magnets, ordered alloys and semimetals, every crystal of over 24 atoms, and those with Pr, Nd or a noble gas. Eleven electron barriers with those metals, seven of them Cr's, were then 0.77 eV off, or 0.43 without Cr on BN, which was 2.2 eV too low. Three more were stopped unfinished.", "properties": {"electron barrier": {"bar": "missed, with an error in a change of substrate of 0.63 eV, against a bar of 0.40 and 1.31 for predicting no change", "least_change_taken_as_resolved": "0.65 eV"}, "hole barrier": {"bar": "missed, with an error in a change of substrate of 0.80 eV, against a bar of 0.40 and 1.71 for predicting no change", "least_change_taken_as_resolved": "0.8 eV"}}, "failed": {"a barrier's change between two metals on one substrate": "an error of 0.44 eV, against a bar of 0.40 and 0.38 for predicting no change", "work of separation": "an error in a change of 1.04 J/m², against a bar of 0.45 and 0.54 for predicting no change"}}, "known_limit": "Against measurements of liquid metals on crystals with a gap, this method's works of separation did worse than predicting no change. They are those of ideal, clean faces, and can be many times the measured ones, above all on diamond, SiC and nitrides.", "warnings": ["Nothing tests how far the two crystals would react in time, or whether this interface could be grown. Other faces, endings or oxygen contents can give very different values."], "caution": "Some of these results are doubtful; see the notes after them.", "substrate": {"formula": "GeAsSe", "space_group": "Pnna", "lattice_lengths_A": [5.091, 10.189, 11.843], "face": "(001)", "cells_in_the_ending": 1, "outer_planes_before_relaxing": "As₂Se₂, Ge₃ at 1.6 Å, Ge at 1.8 Å", "on_the_relaxed_bare_face": "each element's outermost atom lies at a depth of 0.0 Å for Se, 0.3 Å for As and 1.5 Å for Ge", "hse06_gap_eV": 2.28, "r2scan_rvv10_gap_without_spin_orbit_coupling_eV": 1.83, "spin_orbit_coupling_included": true, "bare_ionisation_energy_eV": 6.04, "bare_electron_affinity_eV": 3.76}, "film": {"formula": "AuZn", "space_group": "Pm-3m", "lattice_lengths_A": [3.14, 3.14, 3.14], "face": "(100)", "cells_in_the_ending": 1, "outer_planes_before_relaxing": "Zn, Au at 1.6 Å", "on_the_relaxed_bare_face": "each element's outermost atom lies at a depth of 0.0 Å for Au and 0.2 Å for Zn", "note": "The lattice lengths are the unstrained crystal's, and the bare levels the strained film's.", "bare_work_function_eV": 4.26}, "fit": "10 cells of AuZn(100) on 2 of GeAsSe(001), with [03-1] along [100], in 103.7 Å² and 176 atoms; the film is strained by +2.6% and +2.5% in the plane and −4.5% along its normal", "values": {"electron_barrier_eV": 0.75, "hole_barrier_eV": 1.53, "work_of_separation_J_per_m2": 0.75, "shortest_distance_across_A": 2.44, "interface_dipole_eV": -0.25}, "standard_errors": {}, "definitions": {"electron_barrier_eV": "The substrate's conduction edge less the Fermi level.", "hole_barrier_eV": "The Fermi level less the substrate's valence edge.", "work_of_separation_J_per_m2": "The energy to part the interface into two relaxed slabs, with the film still strained.", "shortest_distance_across_A": "The shortest distance between an atom of the substrate and one of the film.", "interface_dipole_eV": "How far joining raises the film's levels against the substrate's, from where a common vacuum level puts them."}, "search": ["the learned potential PET-MAD, with D3's dispersion, relaxed 32 placings of 2 pairs of endings, and has a work of separation of 0.84 J/m² for this one", "GeAsSe ends, before relaxing and in one cell of its face, in As₂Se₂, Ge₃ at 1.6 Å, Ge at 1.8 Å", "AuZn ends, before relaxing and in one cell of its face, in Zn, Au at 1.6 Å"], "other_endings": ["in the same DFT with AuZn ending in Au, Zn at 1.6 Å, which ranks 0.15 J/m² behind: electron barrier 0.74 eV, hole barrier 1.54 eV, dipole +0.47 eV and work of separation 0.65 J/m², with a bare work function of 4.97 eV for AuZn and Au–As nearest across (its joined cell's furthest atom, of Au, moved 0.31 Å)"], "bonding": "shortest distance across 2.44 Å (Zn–As, the film's atom first); contacts within 1.17 times their covalent radii and 0.7 Å of both atoms' shortest: Zn–As 4.8 per nm² at 2.44–2.78 Å, Zn–Se 4.8 per nm² at 2.53–2.71 Å", "structure": {"cell_A": [[10.182, 0.0, 0.0], [0.0, 10.189, 0.0], [0.0, 0.0, 48.0]], "symbols": "Se Se As As Ge Ge Ge Ge As As Se Se Se Se As As Ge Ge Ge Ge As As Se Se Se Se As As Ge Ge Ge Ge As As Se Se Se Se As As Ge Ge Ge Ge As As Se Se Se Se As As Ge Ge Ge Ge As As Se Se Se Se As As Ge Ge Ge Ge As As Se Se Se Se As As Ge Ge Ge Ge As As Se Se Se Se As As Ge Ge Ge Ge As As Se Se Au Zn Au Zn Au Zn Au Zn Au Zn Au Zn Au Zn Au Zn Au Zn Au Zn Au Zn Au Zn Au Zn Au Zn Au Zn Au Zn Au Zn Au Zn Au Zn Au Zn Au Zn Au Zn Au Zn Au Zn Au Zn Au Zn Au Zn Au Zn Au Zn Au Zn Au Zn Au Zn Au Zn Au Zn Au Zn Au Zn Au Zn Au Zn Au Zn Au Zn", "substrate_atoms": 96, "positions_from_the_learned_potential_A": [[4.74, 1.58, 7.2], [2.9, 8.61, 7.19], [0.4, 5.96, 7.47], [2.15, 4.23, 7.47], [3.82, 10.19, 8.68], [1.52, 7.64, 8.87], [1.03, 2.56, 8.87], [3.82, 5.1, 9.07], [0.41, 9.31, 10.28], [2.15, 0.88, 10.27], [4.72, 3.49, 10.55], [2.92, 6.7, 10.55], [0.36, 6.69, 13.17], [2.18, 3.5, 13.17], [4.69, 0.87, 13.41], [2.95, 9.32, 13.41], [1.27, 5.09, 14.66], [3.6, 2.55, 14.83], [4.04, 7.64, 14.83], [1.27, 0.0, 15.01], [4.69, 4.22, 16.26], [2.95, 5.97, 16.26], [0.36, 8.6, 16.5], [2.18, 1.59, 16.5], [4.73, 1.59, 19.09], [2.91, 8.6, 19.09], [0.4, 5.97, 19.33], [2.15, 4.22, 19.33], [3.82, 0.0, 20.58], [1.5, 7.64, 20.76], [1.05, 2.55, 20.76], [3.82, 5.09, 20.93], [0.4, 9.32, 22.18], [2.15, 0.87, 22.18], [4.73, 3.5, 22.42], [2.91, 6.69, 22.42], [0.35, 6.73, 25.14], [2.25, 3.75, 25.25], [4.8, 1.14, 25.28], [3.13, 9.46, 25.26], [1.32, 5.33, 26.77], [3.65, 2.67, 26.8], [4.31, 7.91, 26.73], [1.29, 0.09, 26.68], [4.78, 4.38, 28.14], [3.21, 6.27, 28.13], [0.47, 8.64, 28.3], [2.18, 1.54, 28.42], [9.83, 1.58, 7.2], [7.99, 8.61, 7.19], [5.49, 5.96, 7.47], [7.24, 4.23, 7.47], [8.91, 10.19, 8.68], [6.61, 7.64, 8.87], [6.12, 2.56, 8.87], [8.91, 5.1, 9.07], [5.5, 9.31, 10.28], [7.24, 0.88, 10.27], [9.81, 3.49, 10.55], [8.02, 6.7, 10.55], [5.46, 6.69, 13.17], [7.27, 3.5, 13.17], [9.78, 0.87, 13.41], [8.04, 9.32, 13.41], [6.36, 5.09, 14.66], [8.69, 2.55, 14.83], [9.13, 7.64, 14.83], [6.36, 0.0, 15.01], [9.78, 4.22, 16.26], [8.04, 5.97, 16.26], [5.46, 8.6, 16.5], [7.27, 1.59, 16.5], [9.82, 1.59, 19.09], [8.0, 8.6, 19.09], [5.49, 5.97, 19.33], [7.24, 4.22, 19.33], [8.91, 0.0, 20.58], [6.59, 7.64, 20.76], [6.14, 2.55, 20.76], [8.91, 5.09, 20.93], [5.49, 9.32, 22.18], [7.24, 0.87, 22.18], [9.82, 3.5, 22.42], [8.0, 6.69, 22.42], [5.68, 6.81, 25.14], [7.19, 3.51, 24.9], [9.84, 0.88, 25.06], [8.05, 9.42, 25.2], [6.53, 5.08, 26.51], [9.17, 2.97, 26.31], [9.05, 7.74, 26.71], [6.6, 0.36, 26.8], [10.11, 4.69, 28.69], [8.05, 6.0, 28.21], [5.52, 9.17, 28.47], [7.62, 2.1, 28.13], [7.53, 10.14, 40.81], [6.52, 8.1, 39.49], [7.54, 10.14, 37.86], [6.52, 8.11, 36.39], [7.51, 10.12, 34.9], [6.55, 8.05, 33.44], [7.45, 10.1, 31.86], [6.62, 8.0, 30.49], [8.55, 7.08, 40.81], [7.53, 5.05, 39.49], [8.56, 7.09, 37.86], [7.54, 5.05, 36.39], [8.6, 7.09, 34.89], [7.49, 5.13, 33.42], [8.67, 7.17, 31.91], [7.43, 5.17, 30.64], [9.57, 4.02, 40.81], [8.55, 1.99, 39.49], [9.58, 4.03, 37.86], [8.56, 1.99, 36.39], [9.53, 4.05, 34.9], [8.61, 1.91, 33.45], [9.44, 3.98, 31.9], [8.61, 1.82, 30.42], [4.48, 9.12, 40.81], [3.46, 7.08, 39.49], [4.49, 9.12, 37.86], [3.47, 7.09, 36.39], [4.48, 9.1, 34.9], [3.38, 7.07, 33.44], [4.52, 9.01, 31.92], [3.26, 7.13, 30.5], [5.5, 6.06, 40.81], [4.48, 4.03, 39.49], [5.5, 6.07, 37.86], [4.49, 4.03, 36.39], [5.47, 6.08, 34.89], [4.58, 4.02, 33.43], [5.34, 6.15, 31.83], [4.68, 3.92, 30.58], [6.51, 3.01, 40.81], [5.5, 0.97, 39.49], [6.52, 3.01, 37.86], [5.51, 0.97, 36.39], [6.56, 3.01, 34.89], [5.47, 0.97, 33.46], [6.69, 2.94, 31.9], [5.38, 1.0, 30.69], [1.42, 8.1, 40.81], [0.41, 6.07, 39.49], [1.43, 8.11, 37.86], [0.41, 6.07, 36.39], [1.4, 8.1, 34.89], [0.46, 6.01, 33.38], [1.35, 8.22, 31.91], [0.53, 6.12, 30.59], [2.44, 5.04, 40.81], [1.43, 3.01, 39.49], [2.45, 5.05, 37.86], [1.43, 3.01, 36.39], [2.46, 5.02, 34.89], [1.36, 3.05, 33.44], [2.56, 4.96, 31.86], [1.33, 3.09, 30.5], [3.46, 1.99, 40.81], [2.44, 10.14, 39.49], [3.47, 1.99, 37.86], [2.45, 10.14, 36.39], [3.46, 2.02, 34.89], [2.48, 10.16, 33.45], [3.37, 2.08, 31.93], [2.59, 10.15, 30.56], [0.4, 0.97, 40.81], [9.57, 9.12, 39.49], [0.41, 0.97, 37.86], [9.58, 9.13, 36.39], [0.45, 0.98, 34.91], [9.56, 9.21, 33.46], [0.48, 0.99, 31.83], [9.5, 9.25, 30.47]], "relaxed_positions_A": [[4.74, 1.58, 7.2], [2.9, 8.61, 7.19], [0.4, 5.96, 7.47], [2.15, 4.23, 7.47], [3.82, 10.19, 8.68], [1.52, 7.64, 8.87], [1.03, 2.56, 8.87], [3.82, 5.1, 9.07], [0.41, 9.31, 10.28], [2.15, 0.88, 10.27], [4.72, 3.49, 10.55], [2.92, 6.7, 10.55], [0.36, 6.69, 13.17], [2.18, 3.5, 13.17], [4.69, 0.87, 13.41], [2.95, 9.32, 13.41], [1.27, 5.09, 14.66], [3.6, 2.55, 14.83], [4.04, 7.64, 14.83], [1.27, 0.0, 15.01], [4.69, 4.22, 16.26], [2.95, 5.97, 16.26], [0.36, 8.6, 16.5], [2.18, 1.59, 16.5], [4.73, 1.59, 19.09], [2.91, 8.6, 19.09], [0.4, 5.97, 19.33], [2.15, 4.22, 19.33], [3.82, 0.0, 20.58], [1.5, 7.64, 20.76], [1.05, 2.55, 20.76], [3.82, 5.09, 20.93], [0.4, 9.32, 22.18], [2.15, 0.87, 22.18], [4.73, 3.5, 22.42], [2.91, 6.69, 22.42], [0.41, 6.81, 25.1], [2.26, 3.75, 25.25], [4.81, 1.12, 25.33], [3.13, 9.46, 25.31], [1.37, 5.41, 26.74], [3.63, 2.66, 26.82], [4.38, 7.95, 26.76], [1.25, 0.09, 26.74], [4.74, 4.39, 28.16], [3.24, 6.32, 28.15], [0.38, 8.64, 28.31], [2.18, 1.56, 28.49], [9.83, 1.58, 7.2], [7.99, 8.61, 7.19], [5.49, 5.96, 7.47], [7.24, 4.23, 7.47], [8.91, 10.19, 8.68], [6.61, 7.64, 8.87], [6.12, 2.56, 8.87], [8.91, 5.1, 9.07], [5.5, 9.31, 10.28], [7.24, 0.88, 10.27], [9.81, 3.49, 10.55], [8.02, 6.7, 10.55], [5.46, 6.69, 13.17], [7.27, 3.5, 13.17], [9.78, 0.87, 13.41], [8.04, 9.32, 13.41], [6.36, 5.09, 14.66], [8.69, 2.55, 14.83], [9.13, 7.64, 14.83], [6.36, 0.0, 15.01], [9.78, 4.22, 16.26], [8.04, 5.97, 16.26], [5.46, 8.6, 16.5], [7.27, 1.59, 16.5], [9.82, 1.59, 19.09], [8.0, 8.6, 19.09], [5.49, 5.97, 19.33], [7.24, 4.22, 19.33], [8.91, 0.0, 20.58], [6.59, 7.64, 20.76], [6.14, 2.55, 20.76], [8.91, 5.09, 20.93], [5.49, 9.32, 22.18], [7.24, 0.87, 22.18], [9.82, 3.5, 22.42], [8.0, 6.69, 22.42], [5.72, 6.83, 25.17], [7.16, 3.47, 24.92], [9.88, 0.93, 25.04], [8.09, 9.49, 25.14], [6.53, 5.05, 26.54], [9.17, 2.99, 26.31], [9.01, 7.73, 26.66], [6.67, 0.37, 26.82], [10.15, 4.75, 28.64], [8.03, 5.93, 28.28], [5.63, 9.17, 28.51], [7.68, 2.1, 28.16], [7.53, 10.13, 40.8], [6.51, 8.09, 39.48], [7.54, 10.13, 37.85], [6.52, 8.1, 36.38], [7.5, 10.11, 34.89], [6.59, 8.03, 33.45], [7.38, 10.13, 31.86], [6.71, 7.95, 30.53], [8.54, 7.07, 40.8], [7.53, 5.04, 39.48], [8.55, 7.08, 37.85], [7.54, 5.04, 36.38], [8.64, 7.07, 34.88], [7.43, 5.14, 33.44], [8.73, 7.06, 31.9], [7.33, 5.12, 30.61], [9.56, 4.01, 40.8], [8.55, 1.98, 39.48], [9.57, 4.02, 37.85], [8.55, 1.98, 36.38], [9.5, 4.05, 34.89], [8.64, 1.88, 33.46], [9.37, 4.03, 31.92], [8.68, 1.79, 30.46], [4.47, 9.11, 40.8], [3.46, 7.07, 39.48], [4.48, 9.11, 37.85], [3.46, 7.08, 36.38], [4.49, 9.07, 34.89], [3.33, 7.06, 33.44], [4.58, 8.96, 31.91], [3.22, 7.15, 30.53], [5.49, 6.05, 40.8], [4.47, 4.02, 39.48], [5.5, 6.06, 37.85], [4.48, 4.02, 36.38], [5.44, 6.09, 34.89], [4.6, 4.01, 33.42], [5.3, 6.14, 31.85], [4.75, 3.87, 30.58], [6.51, 2.99, 40.8], [5.49, 0.96, 39.48], [6.52, 3.0, 37.85], [5.5, 0.96, 36.38], [6.57, 2.99, 34.88], [5.43, 0.96, 33.48], [6.72, 2.88, 31.92], [5.3, 1.02, 30.68], [1.42, 8.09, 40.8], [0.4, 6.05, 39.48], [1.43, 8.1, 37.85], [0.41, 6.06, 36.38], [1.39, 8.11, 34.88], [0.52, 5.97, 33.38], [1.31, 8.24, 31.9], [0.6, 6.1, 30.57], [2.43, 5.03, 40.8], [1.42, 3.0, 39.48], [2.44, 5.04, 37.85], [1.43, 3.0, 36.38], [2.48, 4.99, 34.88], [1.3, 3.05, 33.42], [2.58, 4.91, 31.81], [1.19, 3.08, 30.49], [3.45, 1.98, 40.8], [2.44, 10.13, 39.48], [3.46, 1.98, 37.85], [2.44, 10.13, 36.38], [3.44, 2.04, 34.87], [2.51, 10.15, 33.45], [3.3, 2.11, 31.89], [2.68, 10.09, 30.57], [0.4, 0.96, 40.8], [9.57, 9.11, 39.48], [0.41, 0.96, 37.85], [9.57, 9.11, 36.38], [0.45, 0.97, 34.9], [9.52, 9.2, 33.44], [0.53, 0.91, 31.82], [9.4, 9.22, 30.49]], "largest_force_eV_per_A": 0.064}, "notes_on_the_results": {"warnings": ["Alone, the slab of AuZn has rearranged, moving an atom of Au by 1.7 Å. Its bare levels are that slab's, and the work is measured against it."]}, "run_times": ["structure search with the learned potential PET-MAD and D3 (176 atoms): 315 s on 16 vCPUs (AMD EPYC).", "r²SCAN+rVV10 potentials and edges of a bulk crystal in our DFT code (24 atoms): 32 s on 16 vCPUs (Intel Xeon).", "HSE06 band edges of a bulk crystal in our DFT code (24 atoms): 33 s on 60 vCPUs (Intel Xeon).", "r²SCAN+rVV10 relaxation of a slab in our DFT code, 5 runs (80 to 176 atoms): 64 to 1,349 s each on 16 vCPUs (AMD EPYC, Intel Xeon).", "r²SCAN+rVV10 single point of a slab in our DFT code, 2 runs (176 atoms): 374 to 393 s each on 60 vCPUs (AMD EPYC).", "r²SCAN+rVV10 single point of a slab in our DFT code, 3 runs (80 to 96 atoms): 96 to 187 s each on 16 vCPUs (AMD EPYC)."]}